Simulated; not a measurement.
{"series": "The ideal strength of WC-type crystals in compression along [0 0 0 1]", "what_changes": "the crystal", "about": "These values are gathered from the members' own records, and the series may have further members that aren't given here. A pair of members is compared in the methods that have both. The methods disagree on it if two put it in opposite orders, each by more than any stated margin, and it's otherwise too close to tell if one is within that margin. Signs are counted likewise. A percentage is null where the mean size is within the margin. Agreement between methods doesn't show that they're right.", "quantities": [{"quantity": "the peak stress, in GPa", "methods_and_checks": ["The ideal strength is the first peak of the true stress against the engineering strain, along a path that keeps the cell's periodicity and the symmetry that the load leaves. It is an upper bound for a crystal with no defects, and real ones usually fail far below it. Each functional followed its own path in VASP 6.6.1 (a patched build). Values of this sort haven't been checked against measurements."], "members": [{"member": "WC-type TaN", "note": "In r²SCAN the path becomes unstable at about 19.6% strain and 261.9 GPa, which is 74% of its highest stress, by a soft phonon at q = (0, 0, 0.25). Beyond that the crystal would leave this path. It may fail there, or turn into a less symmetric form that carries more, which wasn't followed.", "r2SCAN": 356.1, "PBEsol": 340.0, "RPBE": 319.2}, {"member": "WC-type WC", "r2SCAN": 237.3, "PBEsol": 233.2, "RPBE": 219.7}], "agreement": {"margin": 0.2, "all methods": {"on_each_member's_sign": {"agree": 2, "disagree": 0}, "on_each_pair's_order": {"agree": 1, "disagree": 0}}, "PBEsol against r2SCAN": {"on_each_member's_sign": {"agree": 2, "disagree": 0}, "on_each_pair's_order": {"agree": 1, "disagree": 0}, "mean_difference": -10.1, "mean_absolute_difference_as_percent_of_the_mean_size": 3.4, "mean_absolute_difference_in_changes_between_members_as_percent_of_their_mean_size": 10.1}, "RPBE against r2SCAN": {"on_each_member's_sign": {"agree": 2, "disagree": 0}, "on_each_pair's_order": {"agree": 1, "disagree": 0}, "mean_difference": -27.3, "mean_absolute_difference_as_percent_of_the_mean_size": 9.2, "mean_absolute_difference_in_changes_between_members_as_percent_of_their_mean_size": 16.2}}}, {"quantity": "the strain at the peak, in per cent", "methods_and_checks": ["The ideal strength is the first peak of the true stress against the engineering strain, along a path that keeps the cell's periodicity and the symmetry that the load leaves. It is an upper bound for a crystal with no defects, and real ones usually fail far below it. Each functional followed its own path in VASP 6.6.1 (a patched build). Values of this sort haven't been checked against measurements."], "members": [{"member": "WC-type TaN", "note": "In r²SCAN the path becomes unstable at about 19.6% strain and 261.9 GPa, which is 74% of its highest stress, by a soft phonon at q = (0, 0, 0.25). Beyond that the crystal would leave this path. It may fail there, or turn into a less symmetric form that carries more, which wasn't followed.", "r2SCAN": 25.0, "PBEsol": 25.0, "RPBE": 25.0}, {"member": "WC-type WC", "r2SCAN": 18.0, "PBEsol": 18.0, "RPBE": 18.0}], "agreement": {"margin": 2.0, "all methods": {"on_each_member's_sign": {"agree": 2, "disagree": 0}, "on_each_pair's_order": {"agree": 1, "disagree": 0}}, "PBEsol against r2SCAN": {"on_each_member's_sign": {"agree": 2, "disagree": 0}, "on_each_pair's_order": {"agree": 1, "disagree": 0}, "mean_difference": 0.0, "mean_absolute_difference_as_percent_of_the_mean_size": 0.0, "mean_absolute_difference_in_changes_between_members_as_percent_of_their_mean_size": 0.0}, "RPBE against r2SCAN": {"on_each_member's_sign": {"agree": 2, "disagree": 0}, "on_each_pair's_order": {"agree": 1, "disagree": 0}, "mean_difference": 0.0, "mean_absolute_difference_as_percent_of_the_mean_size": 0.0, "mean_absolute_difference_in_changes_between_members_as_percent_of_their_mean_size": 0.0}}}]}